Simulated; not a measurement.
{"material": "P2₁/m ZrTe₃(10-1) on Cmce P(010)", "family": "metals on semiconductors and insulators", "design": {"substrate": "P", "film": "ZrTe3", "fit": 1}, "method": "One abrupt interface between two stoichiometric slabs in vacuum, at 0 K, with the film strained to the substrate. Indices are on the axes of each space group's standard setting. Each crystal was relaxed beforehand in r²SCAN+rVV10 in VASP. The learned potential PET-MAD ranked its faces and endings, and with D3 chose the arrangement, and but for magnetic metals and some other magnets set the film's thinning and inner displacements and each slab's far face, which DFT holds as they are. r²SCAN+rVV10 in our DFT code (PAW, 480 eV, dipole correction) relaxed up to 6 Å on each side of the interface, and the same atoms of each slab alone, for up to three pairs of endings. The values are those of the pair with the highest work of separation less the cost of its two cuts, which is the potential's less what the bare slabs gain in DFT. Band edges are those of the unstrained bulk crystals in HSE06, plus any spin–orbit shift from r²SCAN in VASP, lined up by the atoms' potentials in each slab's middle, and followed to the interface along any field there.", "check_against_measurements": {"summary": "The barriers were compared with published measurements on 249 pairs, whatever face was measured and with a pair's two barriers related by its measured gap, and were 0.45 eV off for electrons and 0.53 for holes (root mean square), with the largest misses on wide gaps. Their differences between two substrates under one metal beat predicting none, though for electrons only narrowly without the gaps of over 5 eV, but those between two metals on one substrate didn't: they were 0.44 eV off against 0.38, though 70% of those measured at 0.2 eV or more had the right sign. The works were compared with those of 62 pairs, mostly from liquid drops on ceramics or glass and then raised by 28% (the median by which the solid metals' calculated surface energies exceed their liquids' measured surface tensions), and were 0.76 J/m² too high on average, most of all on nitrides, SiC and diamond, and their differences were worse than predicting none (1.04 against 0.54 J/m²). The dipole is unchecked. Where two metals' barriers were calculated to differ by 0.65 eV or more, the measured difference was typically a third of that, so a ranking of metals is the calculation's, and may not hold in real contacts. The 25 electron barriers that were calculated at 0.6 eV or less, with 1.5 eV or more for holes, were 0.5 eV too low on average. About a fifth of the library was added after this comparison: most of its magnets, ordered alloys and semimetals, every crystal of over 24 atoms, and those with Pr, Nd or a noble gas. Eleven electron barriers with those metals, seven of them Cr's, were then 0.77 eV off, or 0.43 without Cr on BN, which was 2.2 eV too low. Three more were stopped unfinished.", "properties": {"electron barrier": {"bar": "missed, with an error in a change of substrate of 0.63 eV, against a bar of 0.40 and 1.31 for predicting no change", "least_change_taken_as_resolved": "0.65 eV"}, "hole barrier": {"bar": "missed, with an error in a change of substrate of 0.80 eV, against a bar of 0.40 and 1.71 for predicting no change", "least_change_taken_as_resolved": "0.8 eV"}}, "failed": {"a barrier's change between two metals on one substrate": "an error of 0.44 eV, against a bar of 0.40 and 0.38 for predicting no change", "work of separation": "an error in a change of 1.04 J/m², against a bar of 0.45 and 0.54 for predicting no change"}}, "known_limit": "Against measurements of liquid metals on crystals with a gap, this method's works of separation did worse than predicting no change. They are those of ideal, clean faces, and can be many times the measured ones, above all on diamond, SiC and nitrides. Our DFT code often warns that a k-mesh, which is shifted off Γ, lacks the crystal's symmetry. For 107 bulk crystals with that warning, the HSE06 gaps were within 0.1 eV of VASP's. Its effect on the slabs is untested.", "warnings": ["Nothing tests how far the two crystals would react in time, or whether this interface could be grown. Other faces, endings or oxygen contents can give very different values."], "caution": "Some of these results are doubtful; see the notes after them.", "substrate": {"formula": "P", "space_group": "Cmce", "lattice_lengths_A": [3.287, 10.659, 4.484], "face": "(010)", "cells_in_the_ending": 1, "outer_planes_before_relaxing": "P₂, P₂ at 2.1 Å", "hse06_gap_eV": 0.39, "r2scan_rvv10_gap_without_spin_orbit_coupling_eV": 0.01, "spin_orbit_coupling_included": false, "bare_ionisation_energy_eV": 4.66, "bare_electron_affinity_eV": 4.27}, "film": {"formula": "ZrTe3", "space_group": "P2_1/m", "lattice_lengths_A": [5.916, 3.972, 10.22], "face": "(10-1)", "cells_in_the_ending": 1, "outer_planes_before_relaxing": "Te₃, Zr at 0.9 Å, Zr at 2.2 Å, Te₃ at 2.9 Å", "on_the_relaxed_bare_face": "each element's outermost atom lies at a depth of 0.0 Å for Te and 1.1 Å for Zr", "note": "The lattice lengths are the unstrained crystal's, and the bare levels the strained film's.", "bare_work_function_eV": 4.65}, "fit": "2 cells of ZrTe₃(10-1) on 6 of P(010), with [010] along [20-1], in 88.4 Å² and 168 atoms; the film is strained by +1.9% and −1.5% in the plane and +0.3% along its normal", "values": {"electron_barrier_eV": 0.27, "hole_barrier_eV": 0.12, "work_of_separation_J_per_m2": 0.36, "shortest_distance_across_A": 3.19, "interface_dipole_eV": 0.11}, "standard_errors": {"electron_barrier_eV": 0.2, "hole_barrier_eV": 0.2, "interface_dipole_eV": 0.2}, "definitions": {"electron_barrier_eV": "The substrate's conduction edge less the Fermi level.", "hole_barrier_eV": "The Fermi level less the substrate's valence edge.", "work_of_separation_J_per_m2": "The energy to part the interface into two relaxed slabs, with the film still strained.", "shortest_distance_across_A": "The shortest distance between an atom of the substrate and one of the film.", "interface_dipole_eV": "How far joining raises the film's levels against the substrate's, from where a common vacuum level puts them.", "standard_errors": "Rough allowances for tied endings, a field in a slab, charge in r²SCAN's bands or a semimetal's gap on the k-mesh. They aren't statistical, and leave out the method's own error."}, "search": ["the learned potential PET-MAD, with D3's dispersion, relaxed 32 placings, and has a work of separation of 0.35 J/m² for this one", "P ends, before relaxing and in one cell of its face, in P₂, P₂ at 2.1 Å", "ZrTe₃ ends, before relaxing and in one cell of its face, in Te₃, Zr at 0.9 Å, Zr at 2.2 Å, Te₃ at 2.9 Å"], "other_endings": [], "bonding": "shortest distance across 3.19 Å (Te–P, the film's atom first); contacts within 1.17 times their covalent radii and 0.7 Å of both atoms' shortest: none", "structure": {"cell_A": [[6.574, 4.484, 0.0], [-6.574, 8.967, 0.0], [0.0, 0.0, 53.76]], "symbols": "P P P P P P P P P P P P P P P P P P P P P P P P P P P P P P P P P P P P P P P P P P P P P P P P P P P P P P P P P P P P P P P P P P P P P P P P P P P P P P P P P P P P P P P P P P P P P P P P P P P P P P P P P P P P P P P P P P P P P P P P Te Te Te Zr Zr Te Te Te Te Te Te Zr Zr Te Te Te Te Te Te Zr Zr Te Te Te Te Te Te Zr Zr Te Te Te Te Te Te Zr Zr Te Te Te Te Te Te Zr Zr Te Te Te", "substrate_atoms": 120, "positions_from_the_learned_potential_A": [[-1.65, 6.38, 6.7], [-3.3, 4.92, 6.69], [-1.65, 7.16, 8.79], [-3.3, 8.62, 8.79], [-3.29, 6.34, 12.01], [-1.64, 4.87, 12.01], [-3.29, 7.11, 14.12], [-1.64, 8.58, 14.12], [-1.64, 6.34, 17.33], [-3.29, 4.87, 17.33], [-1.64, 7.11, 19.45], [-3.29, 8.58, 19.45], [-3.29, 6.34, 22.66], [-1.64, 4.87, 22.66], [-3.29, 7.11, 24.78], [-1.64, 8.58, 24.78], [-1.63, 6.33, 27.94], [-3.28, 4.86, 27.91], [-1.63, 7.05, 30.05], [-3.28, 8.51, 30.09], [-1.65, 10.86, 6.7], [-3.3, 9.4, 6.69], [-1.65, 11.64, 8.79], [3.28, 4.14, 8.79], [-3.29, 10.82, 12.01], [-1.64, 9.35, 12.01], [3.29, 2.63, 14.12], [4.93, 4.1, 14.12], [-1.64, 10.82, 17.33], [-3.29, 9.35, 17.33], [-1.64, 11.6, 19.45], [3.29, 4.1, 19.45], [-3.29, 10.82, 22.66], [-1.64, 9.35, 22.66], [3.29, 2.63, 24.78], [4.93, 4.1, 24.78], [-1.64, 10.78, 27.96], [-3.29, 9.32, 28.0], [-1.64, 11.54, 30.05], [3.31, 4.06, 30.09], [1.64, 1.89, 6.7], [-0.01, 0.44, 6.69], [1.64, 2.67, 8.79], [-0.01, 4.14, 8.79], [-0.0, 1.85, 12.01], [-4.93, 9.35, 12.01], [0.0, 2.63, 14.12], [1.64, 4.1, 14.12], [1.64, 1.85, 17.33], [-0.0, 0.39, 17.33], [1.64, 2.63, 19.45], [0.0, 4.1, 19.45], [-0.0, 1.85, 22.66], [-4.93, 9.35, 22.66], [0.0, 2.63, 24.78], [1.64, 4.1, 24.78], [1.65, 1.82, 28.0], [0.0, 0.37, 28.01], [1.64, 2.61, 30.1], [0.03, 4.14, 30.08], [1.64, 6.38, 6.7], [-0.01, 4.92, 6.69], [1.64, 7.16, 8.79], [-0.01, 8.62, 8.79], [-0.0, 6.34, 12.01], [1.64, 4.87, 12.01], [-0.0, 7.11, 14.12], [1.64, 8.58, 14.12], [1.64, 6.34, 17.33], [-0.0, 4.87, 17.33], [1.64, 7.11, 19.45], [0.0, 8.58, 19.45], [-0.0, 6.34, 22.66], [1.64, 4.87, 22.66], [-0.0, 7.11, 24.78], [1.64, 8.58, 24.78], [1.66, 6.34, 28.01], [0.02, 4.87, 27.96], [1.66, 7.13, 30.1], [-0.01, 8.57, 30.08], [1.64, 10.86, 6.7], [-0.01, 9.4, 6.69], [-4.94, 7.16, 8.79], [-0.01, 13.1, 8.79], [-0.0, 10.82, 12.01], [1.64, 9.35, 12.01], [0.0, 11.6, 14.12], [-4.93, 8.58, 14.12], [1.64, 10.82, 17.33], [-0.0, 9.35, 17.33], [-4.93, 7.11, 19.45], [-0.0, 13.06, 19.45], [-0.0, 10.82, 22.66], [1.64, 9.35, 22.66], [0.0, 11.6, 24.78], [-4.93, 8.58, 24.78], [1.64, 10.8, 27.96], [0.01, 9.32, 27.96], [-4.93, 7.05, 30.07], [0.01, 13.01, 30.1], [4.92, 6.38, 6.7], [3.28, 4.92, 6.69], [-1.65, 2.67, 8.79], [3.28, 8.62, 8.79], [3.29, 6.34, 12.01], [4.93, 4.87, 12.01], [3.29, 7.11, 14.12], [-1.64, 4.1, 14.12], [4.93, 6.34, 17.33], [3.29, 4.87, 17.33], [-1.64, 2.63, 19.45], [3.29, 8.58, 19.45], [3.29, 6.34, 22.66], [4.93, 4.87, 22.66], [3.29, 7.11, 24.78], [-1.64, 4.1, 24.78], [4.95, 6.32, 28.03], [3.3, 4.87, 28.0], [-1.64, 2.69, 30.11], [3.28, 8.63, 30.03], [1.49, 1.52, 47.07], [-1.7, 9.09, 46.86], [-0.69, 4.66, 47.0], [2.07, 4.16, 46.0], [-3.84, 8.71, 44.87], [-0.98, 8.07, 44.39], [-0.32, 4.14, 44.26], [3.27, 2.47, 43.87], [-3.68, 8.54, 41.72], [-0.14, 7.05, 41.45], [0.54, 2.92, 41.42], [3.38, 2.34, 40.81], [-2.34, 6.72, 39.48], [0.5, 6.13, 38.89], [1.17, 2.03, 38.84], [-1.86, 9.49, 38.58], [-2.24, 6.57, 36.41], [1.38, 4.92, 36.03], [-4.56, 9.95, 35.96], [-1.72, 9.33, 35.44], [-1.01, 4.84, 34.28], [1.76, 4.38, 33.31], [-3.89, 9.03, 33.45], [-0.46, 7.53, 33.33], [4.78, 3.76, 47.07], [-4.98, 6.85, 46.86], [2.6, 6.9, 47.0], [-1.21, 1.92, 46.0], [-0.55, 10.95, 44.87], [-4.26, 5.83, 44.39], [2.96, 6.39, 44.26], [-0.01, 0.23, 43.87], [-0.4, 10.78, 41.72], [-3.43, 4.81, 41.45], [3.82, 5.16, 41.42], [0.09, 0.1, 40.81], [0.94, 8.97, 39.48], [-2.79, 3.89, 38.89], [4.46, 4.27, 38.84], [-5.15, 7.25, 38.58], [1.06, 8.82, 36.41], [-1.88, 2.62, 35.95], [-1.29, 12.21, 35.9], [-5.0, 7.1, 35.44], [2.29, 7.12, 34.27], [-1.6, 2.2, 33.08], [-0.55, 11.17, 33.44], [-3.74, 5.33, 33.33]], "relaxed_positions_A": [[-1.65, 6.38, 6.7], [-3.3, 4.92, 6.69], [-1.65, 7.16, 8.79], [-3.3, 8.62, 8.79], [-3.29, 6.34, 12.01], [-1.64, 4.87, 12.01], [-3.29, 7.11, 14.12], [-1.64, 8.58, 14.12], [-1.64, 6.34, 17.33], [-3.29, 4.87, 17.33], [-1.64, 7.11, 19.45], [-3.29, 8.58, 19.45], [-3.29, 6.34, 22.66], [-1.64, 4.87, 22.66], [-3.29, 7.11, 24.78], [-1.64, 8.58, 24.78], [-1.63, 6.33, 27.95], [-3.28, 4.85, 27.92], [-1.64, 7.06, 30.07], [-3.28, 8.53, 30.09], [-1.65, 10.86, 6.7], [-3.3, 9.4, 6.69], [-1.65, 11.64, 8.79], [3.28, 4.14, 8.79], [-3.29, 10.82, 12.01], [-1.64, 9.35, 12.01], [3.29, 2.63, 14.12], [4.93, 4.1, 14.12], [-1.64, 10.82, 17.33], [-3.29, 9.35, 17.33], [-1.64, 11.6, 19.45], [3.29, 4.1, 19.45], [-3.29, 10.82, 22.66], [-1.64, 9.35, 22.66], [3.29, 2.63, 24.78], [4.93, 4.1, 24.78], [-1.65, 10.79, 27.96], [-3.29, 9.33, 27.99], [-1.64, 11.54, 30.09], [3.29, 4.06, 30.11], [1.64, 1.89, 6.7], [-0.01, 0.44, 6.69], [1.64, 2.67, 8.79], [-0.01, 4.14, 8.79], [0.0, 1.85, 12.01], [-4.93, 9.35, 12.01], [0.0, 2.63, 14.12], [1.64, 4.1, 14.12], [1.64, 1.85, 17.33], [0.0, 0.39, 17.33], [1.64, 2.63, 19.45], [0.0, 4.1, 19.45], [0.0, 1.85, 22.66], [-4.93, 9.35, 22.66], [0.0, 2.63, 24.78], [1.64, 4.1, 24.78], [1.63, 1.82, 28.0], [0.0, 0.34, 27.99], [1.64, 2.59, 30.12], [0.01, 4.09, 30.11], [1.64, 6.38, 6.7], [-0.01, 4.92, 6.69], [1.64, 7.16, 8.79], [-0.01, 8.62, 8.79], [0.0, 6.34, 12.01], [1.64, 4.87, 12.01], [0.0, 7.11, 14.12], [1.64, 8.58, 14.12], [1.64, 6.34, 17.33], [0.0, 4.87, 17.33], [1.64, 7.11, 19.45], [0.0, 8.58, 19.45], [0.0, 6.34, 22.66], [1.64, 4.87, 22.66], [0.0, 7.11, 24.78], [1.64, 8.58, 24.78], [1.65, 6.33, 28.02], [0.02, 4.85, 27.99], [1.66, 7.13, 30.12], [-0.01, 8.58, 30.09], [1.64, 10.86, 6.7], [-0.01, 9.4, 6.69], [-4.94, 7.16, 8.79], [-0.01, 13.1, 8.79], [0.0, 10.82, 12.01], [1.64, 9.35, 12.01], [0.0, 11.6, 14.12], [-4.93, 8.58, 14.12], [1.64, 10.82, 17.33], [0.0, 9.35, 17.33], [-4.93, 7.11, 19.45], [0.0, 13.06, 19.45], [0.0, 10.82, 22.66], [1.64, 9.35, 22.66], [0.0, 11.6, 24.78], [-4.93, 8.58, 24.78], [1.63, 10.8, 27.96], [-0.0, 9.31, 27.96], [-4.93, 7.05, 30.09], [-0.0, 13.02, 30.11], [4.92, 6.38, 6.7], [3.28, 4.92, 6.69], [-1.65, 2.67, 8.79], [3.28, 8.62, 8.79], [3.29, 6.34, 12.01], [4.93, 4.87, 12.01], [3.29, 7.11, 14.12], [-1.64, 4.1, 14.12], [4.93, 6.34, 17.33], [3.29, 4.87, 17.33], [-1.64, 2.63, 19.45], [3.29, 8.58, 19.45], [3.29, 6.34, 22.66], [4.93, 4.87, 22.66], [3.29, 7.11, 24.78], [-1.64, 4.1, 24.78], [4.94, 6.3, 27.99], [3.28, 4.85, 28.01], [-1.65, 2.64, 30.09], [3.3, 8.61, 30.05], [1.5, 1.54, 47.15], [-1.69, 9.11, 46.94], [-0.68, 4.68, 47.08], [2.08, 4.19, 46.08], [-3.83, 8.73, 44.95], [-0.97, 8.09, 44.47], [-0.32, 4.17, 44.34], [3.28, 2.5, 43.95], [-3.68, 8.56, 41.8], [-0.13, 7.07, 41.53], [0.54, 2.94, 41.5], [3.38, 2.36, 40.89], [-2.34, 6.75, 39.56], [0.51, 6.16, 38.97], [1.18, 2.05, 38.92], [-1.85, 9.51, 38.66], [-2.23, 6.59, 36.48], [1.38, 4.93, 36.07], [-4.56, 9.96, 36.0], [-1.71, 9.33, 35.51], [-1.01, 4.89, 34.32], [1.8, 4.36, 33.39], [-3.9, 9.05, 33.5], [-0.45, 7.55, 33.35], [4.78, 3.78, 47.15], [-4.98, 6.87, 46.94], [2.61, 6.92, 47.08], [-1.21, 1.95, 46.08], [-0.54, 10.97, 44.95], [-4.26, 5.85, 44.47], [2.97, 6.41, 44.34], [-0.01, 0.26, 43.95], [-0.39, 10.8, 41.8], [-3.42, 4.83, 41.53], [3.83, 5.18, 41.5], [0.1, 0.12, 40.89], [0.95, 8.99, 39.56], [-2.78, 3.91, 38.97], [4.47, 4.3, 38.92], [-5.14, 7.27, 38.66], [1.06, 8.84, 36.48], [-1.88, 2.63, 35.99], [-1.28, 12.21, 35.98], [-4.99, 7.1, 35.52], [2.27, 7.14, 34.31], [-1.55, 2.15, 33.23], [-0.57, 11.23, 33.51], [-3.73, 5.34, 33.33]], "largest_force_eV_per_A": 0.045}, "notes_on_the_results": {"warnings": ["r²SCAN all but closes P's gap, so its edges are less sure.", "The Fermi level has reached r²SCAN's own valence band, whose carriers hold it back, so the barriers are less sure. The edges are read just behind the relaxed atoms."]}, "run_times": ["structure search with the learned potential PET-MAD and D3 (168 atoms): 369 s on 16 vCPUs (AMD EPYC).", "r²SCAN+rVV10 potentials and edges of a bulk crystal in our DFT code (4 atoms): 6 s on 16 vCPUs (AMD EPYC).", "HSE06 band edges of a bulk crystal in our DFT code (4 atoms): 7 s on 16 vCPUs (AMD EPYC).", "r²SCAN+rVV10 relaxation of a slab in our DFT code, 3 runs (48 to 168 atoms): 88 to 228 s each on 16 vCPUs (AMD EPYC, Intel Xeon).", "r²SCAN+rVV10 single point of a slab in our DFT code, 3 runs (48 to 168 atoms): 54 to 344 s each on 16 vCPUs (Intel Xeon)."]}